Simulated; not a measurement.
{"property": "how strain changes a point defect's energies", "host": "germanium", "formula": "Ge", "defect": "Al on a site of Ge paired with Sb on a site of Ge", "symbol": "Al_Ge–Sb_Ge", "method": "Plane-wave PAW DFT, in a supercell of 256 sites with one k-point away from Γ, Gaussian smearing of 0.01 eV and no symmetry, at 0 K and without vibrations, dispersion or spin–orbit coupling. Each charge starts from its own lowest site, structure and spin, which a search of many sites, rebonded shapes and random moves had found in r²SCAN and HSE06, without strain and with an older build. HSE06 relaxed the atoms to 0.005 eV/Å without strain, and to 0.01 at each strain of the series. DD-r²SCAN and r²SCAN each moved the atoms again, without strain. Each method has its own lattice and elastic constants, and its cutoff's middle is 390 eV in HSE06, 450 eV in DD-r²SCAN and 450 eV in r²SCAN. DD-r²SCAN is a dielectric-dependent global hybrid on r²SCAN, whose 5.8% of exact exchange is the inverse of r²SCAN's optical permittivity. Each relaxed cell was searched for lower electronic states. A strained one starts from the unstrained structure and magnetic order, so another form may come lower under strain. Dipoles come from the stress less the perfect supercell's, averaged over the defect's own symmetry.", "known_error": "Against measurements, and as a share of their mean size, HSE06 missed the volumes of 12 dopants in Si, Ge, GaAs and diamond by 20% on average, the pressure shifts of 16 levels in Si, Ge, GaAs and InP by 19%, and the traceless dipoles of 6 defects in Si and diamond by 26%, with every clear sign right. Most of those levels' shifts are largely the band's own. No other host was checked, and so no oxide or nitride.", "definitions": "Strain and stress are positive in tension. The conventional cell's a lies along x and its b in the plane of x and y, and tensors are listed as xx, yy, zz, yz, xz and xy. The elastic dipole is minus the formation energy's slope in the strain, with the atoms' chemical potentials fixed. The relaxation volume is that energy's slope in the pressure, where 1 Å³ is 6.24 meV/GPa. It's the crystal's change of volume at a fixed number of sites. An atom's listed neighbours are only its nearest, and may leave out bonds that are over about a tenth longer. Germanium's gap and conduction edge are taken at L, as in the real crystal, though a method can put Γ lower. Under biaxial strain the crystal is a film on the named plane with a free face, and under uniaxial stress a bar along the named direction with free sides, both by linear elasticity. Slopes are for the printed orientation under each equivalent plane or direction. The series takes at each sign the one that lowers the energy most, as if the defect could turn.", "notes": ["In this host relaxation volumes, and the slopes that follow from them, depend on the supercell's size. In r²SCAN a larger supercell changed 9 of 13 tested states' relaxation volumes in this host by 12 to 36%."], "host_crystal": {"space_group": "Fd-3m", "a_b_c_Å": {"HSE06": [5.686, 5.686, 5.686], "DD-r²SCAN": [5.667, 5.667, 5.667], "r²SCAN": [5.676, 5.676, 5.676]}, "volume_per_atom_Å3": {"HSE06": 22.98, "DD-r²SCAN": 22.75, "r²SCAN": 22.86}, "bulk_modulus_GPa": {"HSE06": 72, "DD-r²SCAN": 74, "r²SCAN": 72}, "elastic_constants_in_HSE06_GPa": {"C11": 128, "C12": 44, "C44": 68}, "band_gap_eV": {"HSE06": 0.74, "DD-r²SCAN": 0.67, "r²SCAN": 0.43}, "gap_under_pressure_meV_per_GPa": {"HSE06": 50.6, "DD-r²SCAN": 48.3, "r²SCAN": 46.5}}, "states": [{"charge": 0, "net_spin_μB": 0, "structure_in_HSE06": {"point_group_within_0.04_Å": "3m", "in_words": "One Al has 3 Ge at 2.44 Å and 1 Sb at 2.64 Å, and lies 0.17 Å from a site of Ge, which in the perfect crystal has 4 neighbours at a mean 2.46 Å. One Sb has 3 Ge at 2.62 Å and 1 Al at 2.64 Å, and lies on a site of Ge, which in the perfect crystal has 4 neighbours at a mean 2.46 Å.", "nearest_atoms_Å": ["Al -0.76 -0.76 0.76", "Sb 0.76 0.76 -0.76", "Ge -2.11 -2.11 -0.78", "Ge 0.78 -2.11 2.11", "Ge -2.11 0.78 2.11", "Ge 2.28 2.28 0.74", "Ge 2.28 -0.74 -2.28", "Ge -0.74 2.28 -2.28"]}, "Bader_charges_and_volumes_in_HSE06": "Al +1.89 e and 8.6 Å³; Sb -0.44 e and 34.0 Å³", "elastic_dipole_eV": {"HSE06": [6.0, 6.0, 6.0, 0.2, 0.2, -0.2], "DD-r²SCAN": [6.3, 6.3, 6.3, 0.2, 0.2, -0.2], "r²SCAN": [6.1, 6.1, 6.1, 0.2, 0.2, -0.2]}, "relaxation_volume_Å3": {"HSE06": 13.2, "DD-r²SCAN": 13.6, "r²SCAN": 13.7}, "slopes_of_the_formation_energy": {"meV_per_%_of_biaxial_strain": {"(0 0 1), (0 1 0), (1 0 0)": {"HSE06": -78, "DD-r²SCAN": -82, "r²SCAN": -80}}, "meV_per_%_of_strain_under_uniaxial_stress": {"[1 1 0], [1 0 -1], [0 1 -1]": {"HSE06": -36, "DD-r²SCAN": -38, "r²SCAN": -37}, "[1 -1 0], [0 1 1], [1 0 1]": {"HSE06": -40, "DD-r²SCAN": -42, "r²SCAN": -41}}}}], "agreement_of_the_methods": "Each of the defect's volumes and slopes has 3 methods. Of the 4 that aren't close to zero, they agree on every sign, and their range is a median 5% of the largest size.", "series_in_HSE06": {"hydrostatic_pressure": {"volume_change_%": [-1.5, 0.0, 1.5], "pressure_GPa": [1.13, 0.0, -1.04], "band_gap_eV": [0.796, 0.74, 0.686], "charge_0": {"change_in_formation_energy_meV": [91, 0, -88], "mean_distance_from_Al_to_its_3_nearest_Ge_Å": [2.432, 2.445, 2.457], "mean_distance_from_Sb_to_its_3_nearest_Ge_Å": [2.607, 2.62, 2.633]}}, "biaxial_strain_on_(0 0 1)_unless_another_is_named": {"strain_%": [-2.0, -1.0, 0.0, 1.0, 2.0], "stress_GPa": [-3.05, -1.47, 0.0, 1.36, 2.62], "volume_change_per_unit_strain": 1.3, "band_gap_eV": [0.715, 0.735, 0.74, 0.598, 0.45], "charge_0": {"change_in_formation_energy_meV": [156, 78, 0, -78, -155], "mean_distance_from_Al_to_its_3_nearest_Ge_Å": [2.424, 2.434, 2.445, 2.455, 2.466], "mean_distance_from_Sb_to_its_3_nearest_Ge_Å": [2.601, 2.61, 2.62, 2.631, 2.641]}}, "uniaxial_stress_along_[1 1 0]_unless_another_is_named": {"strain_%": [-1.0, 0.0, 1.0], "stress_GPa": [-1.42, 0.0, 1.35], "volume_change_per_unit_strain": 0.64, "band_gap_eV": [0.639, 0.74, 0.616], "charge_0": {"direction": ["[1 1 0]", null, "[1 -1 0]"], "change_in_formation_energy_meV": [36, 0, -40], "mean_distance_from_Al_to_its_3_nearest_Ge_Å": [2.441, 2.445, 2.451], "mean_distance_from_Sb_to_its_3_nearest_Ge_Å": [2.617, 2.62, 2.627]}}}, "run_times": ["HSE06 relaxation and search for lower states of the perfect supercell, in the DFT code (256 atoms): 84 s on one H200.", "HSE06 relaxation and search for lower states, in the DFT code (256 atoms): 113 s on one H100.", "HSE06 relaxations and searches for lower states under strain of the perfect supercell, in the DFT code, 4 runs (256 atoms): 146 to 266 s each on one H200.", "HSE06 relaxations and searches for lower states under strain, in the DFT code (256 atoms): 651 s on one H100.", "DD-r²SCAN relaxation and search for lower states of the perfect supercell, in the DFT code (256 atoms): 108 s on one H200.", "DD-r²SCAN relaxation and search for lower states, in the DFT code (256 atoms): 107 s on one H100.", "r²SCAN relaxation and search for lower states of the perfect supercell, in the DFT code (256 atoms): 252 s on 32 vCPUs (AMD EPYC).", "r²SCAN relaxation and search for lower states, in the DFT code (256 atoms): 568 s on 32 vCPUs (AMD EPYC 9755)."]}